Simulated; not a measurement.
{"formula": "BaAuGa2Sn", "space_group": "I4mm", "property": "plasma frequency and Fermi velocity", "method": {"name": "r²SCAN", "program": "The DFT code and BoltzTraP2 26.3.1", "known_error": "In our tests on 28 metals, its plasma frequencies missed the measured ones by 13% in the median and were mostly too high, most of all in the magnets Fe and FeSn, at 1.7 and 2.6 times the measured."}, "notes": ["BoltzTraP2 interpolated the bands from 2767 irreducible k-points. The sums over the Fermi surface are at 300 K, without spin–orbit coupling. The plasma frequency is Drude's, unscreened. All electrons are taken to have one mean free path λ, which isn't calculated. Correlations that make electrons heavier are left out."], "structure": {"cell": {"a": 4.725, "c": 11.073}, "sites": [["Ba", "2a", 0, 0, 0], ["Au", "2a", 0, 0, 0.3634], ["Ga", "4b", 0, 0.5, 0.2599], ["Sn", "2a", 0, 0, 0.616]], "relaxed_in": "r²SCAN", "starting_structure": "a guess, made by putting other elements into another crystal's structure, and relaxing or resizing it with learned potentials"}, "values": {"plasma_frequency_eV": 4.76, "rms_fermi_velocity_1e5_m_per_s": 7.39, "resistivity_times_mean_free_path_1e-16_ohm_m2": 17.2, "lowest_plasma_frequency_eV": 3.51, "highest_plasma_frequency_eV": 5.27, "resistivity_times_mean_free_path_along_best_axis_1e-16_ohm_m2": 14.0, "resistivity_times_mean_free_path_along_worst_axis_1e-16_ohm_m2": 32.0}, "ground_state": {"method": "r²SCAN", "program": "dft", "energy_above_hull_meV_per_atom": 0, "magnetic_order": "none"}, "notes_on_the_results": {"notes": ["The plasma frequency is 5.27 eV in the ab plane and 3.51 along c, with a root mean square of 4.76. On their own k-mesh, these sums have 0.39 states per eV and atom at the Fermi level.", "The resistivity times λ is 14.0 × 10⁻¹⁶ Ω m² in the ab plane and 32.0 along c, with a harmonic mean of 17.2."]}, "run_times": {"this_property": ["r²SCAN single point with band energies, 6 runs (5 atoms, 400 k-points): from 18 s (bands at 66 k-points) to 50 s (bands at 320 k-points) on 4 vCPUs (AMD EPYC), summing to 3.8 min.", "r²SCAN single point with band energies, 3 runs (5 atoms, 400 k-points): from 22 s (bands at 990 k-points) to 62 s (bands at 2,767 k-points) on 16 vCPUs (AMD EPYC), summing to 1.9 min.", "BoltzTraP2, band interpolation and Boltzmann transport, 5 runs (5 atoms, 4 bands): from 10 s (66 irreducible k-points) to 67 s (2,767 irreducible k-points) on 4 vCPUs (AMD EPYC), summing to 1.9 min.", "Together these used 53 vCPU-minutes."]}}